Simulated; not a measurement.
{"reaction": "Al(CH3CH(CH3)O)(CH3)2 + CH3SH → Al(CH3CH(CH3)O)(CH3S)(CH3) + CH4", "what": "Protolysis in the gas: the CH3S of CH3SH takes the place of CH3 on Al, and that leaves with its H.", "abbreviations": {"CH3CH(CH3)O": "isopropoxide"}, "about": "One reaction of two uncharged molecules in the gas. The first is a precursor for atomic layer or chemical vapour deposition, a fragment of one or the product of its earlier exchanges, and the other a co-reactant, etchant, by-product or radical that it may meet. Such reactions run where doses overlap, and are only analogues of those on a surface. The reaction was listed by rule, so the same pair may react faster in another way, and its molecules may never have been made. Each is taken as a monomer, though some, such as BH3 and many of Al's, dimerise. Formulas show which atoms are joined, and no multiple bonds.", "method": {"program": "PySCF 2.15.1, in Gaussian basis sets with density fitting. Elements beyond Kr have scalar-relativistic core potentials, and lighter ones no relativity.", "search": "The learned potential OrbMol-v2 searched each molecule's shapes, conformers and spins. It sought the path from random guesses with the bonds half made, and by drawing the free molecules together, and followed each saddle down on both sides. Isomers of one complex are taken to interconvert freely.", "structures": "The lowest few forms of each molecule and the lowest path's saddles were relaxed in ωB97X-D3(BJ), in def2-TZVP with def2-SVP on C and H. So were that path's intermediates, and the reactants' complex and the deepest one where the potential binds them by over 34 kJ/mol, in one whole spin. That functional also gave the harmonic vibrations (by finite differences), the dipoles, the Mayer bond orders and the Hirshfeld charges, whose free atoms are spherical, spin-restricted Hartree–Fock ones.", "energies": "Single points on those structures in def2-TZVPD, with no counterpoise correction. ωB97M-V is the main method, and each molecule has the spin that is lowest in it. Open shells are unrestricted, and so is a singlet saddle, pair's complex or molecule with a partly filled d shell, where ωB97X-D3(BJ) finds that lower. Those states were tested for stability only in that functional, from which the others start. The d⁰ molecules of Cr, Ru and Os were tested too, unless a doubt says otherwise, but are taken as open shells only where all four functionals prefer that by 8 kJ/mol or more, since exact exchange favours it. Other singlet molecules are restricted and untested. r²SCAN has no exact exchange, and usually puts barriers too low. Spin–orbit coupling is left out, but for the levels of free O, OH and halogen atoms, which are from separate first-order PBE0 runs in our DFT code.", "CCSD(T)": "On restricted Hartree–Fock orbitals with a frozen core, in def2-TZVPP, plus MP2's change on going to def2-QZVPP. It isn't extrapolated to a complete basis. Transition metals' outer s and p shells, and the d shells of Ga to Br and In to I, are correlated in these valence bases with no counterpoise correction, which overbinds their saddles and complexes (by up to 26 kJ/mol, or 39%, in a few tests in MP2).", "thermal_terms": "Ideal gases at 1 bar, of rigid rotors with unscaled harmonic vibrations, each in one conformer. The entropy of modes under about 100 cm⁻¹ is damped by Grimme's formula. All the methods share these terms.", "rates": "Transition-state theory from the free reactants over each saddle, with Eckart's tunnelling. That is in series with their meeting, as hard spheres 5 Å across, and with the products' parting, by detailed balance with such a meeting (or for a single product, with its falling apart at kT/h). They're forward rates, in the limit of high pressure, with any complex in a steady state. An error of 10 kJ/mol changes one eightfold at 300 °C. The shared entropies' error can be tenfold too, and isn't in the spread."}, "known_errors": ["Against measurements on small molecules, ωB97M-V missed three of our five marks. Its reaction enthalpies are off by 7 kJ/mol on average (8%) in 27 cases with no transition metal, which passed, and by 20 (24%) in 14 with one, which missed. Its 16 rates of abstraction are off threefold on average, which passed. Its 12 other rates are off twentyfold, and their changes between like cases by 106%, which missed. The worst are its only two of transition metals: Ti(NMe2)4 with NH3 is ten million times too slow, for no known reason, and Fe(CO)4 with H2, which changes spin, 20,000 times too fast. Its 20 activation energies are off by 7 kJ/mol (42%), which missed. In that order CCSD(T), which lacks that Ti case, is off by 6%, 16%, elevenfold, eightfold and 21%. Four more cases have no calculated rate. Nearly all the rates are of silanes and germanes, and none is of Mo, W, Ru, Rh or Ir, nor of an exchange between centres, a silylation, an addition to an oxo or a transfer of O.", "In 47 random cases with a rate, most of them small, a separate search from other random starts gave one over ten times higher in 1 (2%), by 300,000 times, and over ten times lower in 2.", "DFT refines only the potential's lowest saddle for a stage, unless that fails. "], "molecules": {"Al(CH3CH(CH3)O)(CH3)2": {"spin": "singlet", "reacting_bonds": ["Al–C 1.95 Å, order 1.08"], "charges_e": ["Al +0.61"], "dipole_D": 0.99, "symmetry_number": 1}, "CH3SH": {"spin": "singlet", "reacting_bonds": ["H–S 1.34 Å, order 0.98"], "dipole_D": 1.59, "symmetry_number": 1}, "Al(CH3CH(CH3)O)(CH3S)(CH3)": {"spin": "singlet", "reacting_bonds": ["Al–S 2.18 Å, order 1.18"], "charges_e": ["Al +0.55"], "dipole_D": 0.99, "symmetry_number": 1}, "CH4": {"spin": "singlet", "reacting_bonds": ["H–C 1.10 Å, order 1.00"], "dipole_D": 0.0, "symmetry_number": 12}}, "reaction_enthalpy_at_298_K_kJ_mol": {"ωB97M-V": -103.5, "PW6B95-D3(BJ)": -110.1, "PBE0-D3(BJ)": -107.9, "r²SCAN-D4": -109.6, "CCSD(T)": -107.1, "range": "6.6 kJ/mol, 6% of their mean size", "signs": "agree"}, "of_which_zero_point_kJ_mol": 7.6, "reaction_entropy_at_298_K_J_mol_K": -45.5, "ωB97M-V_reaction_free_energy_at_1_bar_kJ_mol": {"100 °C": -86.3, "200 °C": -81.3, "300 °C": -76.2, "400 °C": -70.9}, "paths": [{"whole_spin": "singlet", "tries": 208, "path": "The lowest found. A lower one may exist.", "stages": [{"saddle_between": "the reactants' complex and the products' complex, by descents on the potential, whose saddle is like this one", "imaginary_mode_cm-1": "1217i", "enthalpy_over_the_free_reactants_at_298_K_kJ_mol": {"ωB97M-V": 28.6, "PW6B95-D3(BJ)": 19.3, "PBE0-D3(BJ)": 5.3, "r²SCAN-D4": -1.0, "range": "29.6 kJ/mol, 218% of their mean size", "signs": "too near zero to tell"}, "of_which_zero_point_kJ_mol": 0.0, "entropy_at_298_K_J_mol_K": -187.1, "parting": ["Al–C 2.09 Å, order 0.72", "H–S 1.59 Å, order 0.52"], "forming": ["Al–S 2.37 Å, order 0.64", "H–C 1.53 Å, order 0.28"], "other_bonds_between_the_two": ["Al–H 1.83 Å, order 0.15"], "charge_on_the_first_reactants_atoms_e": -0.06, "structure_Å": "Al 0.00 0.00 0.00; C -0.33 0.93 1.68; H -1.41 1.06 1.86; H 0.09 0.39 2.54; H 0.12 1.94 1.67; C 2.03 -0.05 -0.49; H 2.47 -0.34 -1.46; H 2.66 0.71 -0.01; H 2.09 -0.97 0.13; C -2.99 -1.53 -0.95; H -3.02 -0.43 -0.95; H -2.78 -1.87 -1.98; H -3.99 -1.89 -0.66; C -1.91 -2.05 0.00; H -2.16 -1.70 1.02; C -1.85 -3.57 0.01; H -1.07 -3.92 0.71; H -2.81 -4.01 0.33; H -1.60 -3.95 -0.99; O -0.64 -1.54 -0.38; C -0.46 0.26 -3.13; H -1.53 0.02 -3.26; H -0.07 0.67 -4.07; H 0.07 -0.66 -2.87; S -0.29 1.49 -1.82; H 1.05 0.85 -1.25"}], "lowest_complexes_found": [{"what": "the reactants' complex", "enthalpy_over_the_free_reactants_at_298_K_kJ_mol": {"ωB97M-V": -54.4, "PW6B95-D3(BJ)": -56.1, "PBE0-D3(BJ)": -59.3, "r²SCAN-D4": -58.4, "range": "4.9 kJ/mol, 9% of their mean size", "signs": "agree"}, "entropy_at_298_K_J_mol_K": -176.5, "parting": ["Al–C 1.96 Å, order 1.08", "H–S 1.34 Å, order 0.95"], "forming": ["Al–S 2.52 Å, order 0.43", "H–C 3.34 Å, order 0.00"], "charge_on_the_first_reactants_atoms_e": -0.28}]}], "rates": {"°C": [100, 200, 300, 400], "log10_rate_constant_cm3_per_molecule_and_s": {"ωB97M-V": [-19.8, -18.9, -18.3, -17.8], "PW6B95-D3(BJ)": [-18.5, -17.9, -17.5, -17.1], "PBE0-D3(BJ)": [-16.7, -16.4, -16.2, -16.1], "r²SCAN-D4": [-16.1, -16.0, -15.8, -15.7], "range": [3.7, 2.9, 2.5, 2.1]}, "ωB97M-V_log10_chance_per_collision": [-10.4, -9.6, -9.0, -8.5], "ωB97M-V_limited_at_300_°C_by": "a saddle", "ωB97M-V_tunnelling_factor_at_the_highest_saddle": [2.7, 1.8, 1.5, 1.3]}, "run_times": ["search over shapes, conformers and spins, with the learned potential OrbMol-v2, 4 runs (5 to 21 atoms): 9 to 70 s each on 4 vCPUs (AMD EPYC, Intel Xeon).", "ωB97X-D3(BJ) relaxations and vibrations, and single points in four functionals, in PySCF, 2 runs (20 to 21 atoms): 726 to 2,609 s each on 8 vCPUs (AMD EPYC).", "ωB97X-D3(BJ) relaxations and vibrations, and single points in four functionals, in PySCF, 2 runs (5 to 6 atoms): 15 to 39 s each on 4 vCPUs (AMD EPYC).", "search for a reaction's path, with the learned potential OrbMol-v2, 2 runs (26 atoms): 929 to 1,177 s each on 16 vCPUs (AMD EPYC).", "ωB97X-D3(BJ) saddle search and vibrations, and single points in four functionals, in PySCF (26 atoms): 1,996 s on 8 vCPUs (AMD EPYC).", "ωB97X-D3(BJ) relaxation of a complex, its vibrations, and single points in four functionals, in PySCF (26 atoms): 2,934 s on 8 vCPUs (AMD EPYC).", "CCSD(T) in a triple-zeta basis, and MP2 in that and a quadruple-zeta one, in PySCF (20 atoms): 2,099 s on 16 vCPUs (Intel Xeon).", "CCSD(T) in a triple-zeta basis, and MP2 in that and a quadruple-zeta one, in PySCF, 2 runs (5 to 6 atoms): 7 to 28 s each on 4 vCPUs (AMD EPYC).", "CCSD(T) in a triple-zeta basis, and MP2 in that and a quadruple-zeta one, in PySCF (21 atoms): 4,215 s on 32 vCPUs (AMD EPYC)."]}